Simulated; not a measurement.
{"material": "R-3m AgScO₂(0001) on P-3m1 GeSb₄Te₇(0001)", "family": "junctions of semiconductors and insulators", "design": {"substrate": "GeSb4Te7", "film": "AgScO2", "fit": 1}, "method": "Our DFT code. r²SCAN+rVV10 with PAW at 480 eV and a dipole correction, on two stoichiometric slabs that meet at one interface, in vacuum. A metal's slab is about 12 Å thick, and another's about 18 to 22 Å, or less in the densest crystals. The learned potential PET-MAD, with D3, thins the strained film, relaxes each slab's far face, and searches the placings of a few stored endings. It moves a magnetic metal, and some other magnets, only as a whole, and those thin as a usual metal does. For up to three pairs of endings, DFT then relaxes up to 6 Å on each side of the interface, with the rest of the film rigid, and the same atoms of each slab alone. The values are those of the pair with the highest work of separation less the cost of its two cuts, which is the potential's less what the bare slabs gain in DFT. Band edges are the unstrained bulk crystals' in HSE06, plus spin–orbit shifts from r²SCAN in VASP where an element is as heavy as Cu (in a magnet, only with Se, Br, Te or I). They are lined up by the atoms' potentials in each slab's middle, and followed to the interface along any field there. Where a metal's carriers enter r²SCAN's own bands, they are read just behind the relaxed atoms. The crystals were relaxed once beforehand in VASP's r²SCAN+rVV10, and PET-MAD ranked their faces.", "check_against_measurements": {"summary": "The valence offsets were compared with published measurements on 103 pairs, whatever face was measured, and the conduction offsets on 40, many of them derived from measured gaps. They were 0.91 and 0.93 eV off (root mean square). Half of the valence offsets were within 0.38 eV, but 19 missed by over 1 eV, and the worst by 3.9 eV. Sorted afterwards, those with a face that is said to be made neutral by a partly filled plane, or with a warning of a field, did no better than predicting no change, and those with a gap of over 6 eV were about 1.2 eV off. The work and the dipole are unchecked. About a fifth of the library was added after this comparison: most of its magnets, ordered alloys and semimetals, every crystal of over 24 atoms, and those with Pr, Nd or a noble gas.", "properties": {"valence offset": {"bar": "missed, with a mean error in a change of 0.92 eV, against a bar of 0.35 and 1.76 for predicting no change", "least_change_taken_as_resolved": "0.95 eV"}, "conduction offset": {"bar": "missed, with a mean error in a change of 0.70 eV, against a bar of 0.35 and 1.42 for predicting no change", "least_change_taken_as_resolved": "0.95 eV"}}}, "known_limit": "Our DFT code often warns that a k-mesh, which is shifted off Γ, lacks the crystal's symmetry. For 107 bulk crystals with that warning, the HSE06 gaps were within 0.1 eV of VASP's. Its effect on the slabs is untested.", "no_result": "The band edges of bulk GeSb₄Te₇ couldn't be calculated, so no DFT was run on the interface. The electrons did not reach self-consistency.", "run_times": ["structure search with the learned potential PET-MAD and D3 (228 atoms): 997 s on 16 vCPUs (AMD EPYC).", "r²SCAN+rVV10 potentials and edges of a bulk crystal in our DFT code, 2 runs (4 to 12 atoms): 5 to 17 s each on 16 vCPUs (AMD EPYC).", "HSE06 band edges of a bulk crystal in our DFT code, 2 runs (4 to 12 atoms): 9 to 36 s each on 16 vCPUs (AMD EPYC)."]}